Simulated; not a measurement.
{"formula": "PtAu2In6", "space_group": "Immm", "property": "plasma frequency and Fermi velocity", "method": {"name": "r²SCAN", "program": "The DFT code and BoltzTraP2 26.3.1", "known_error": "In our tests on 28 metals, its plasma frequencies missed the measured ones by 13% in the median and were mostly too high, most of all in the magnets Fe and FeSn, at 1.7 and 2.6 times the measured."}, "notes": ["The sums over the Fermi surface are at 300 K, without spin–orbit coupling. The plasma frequency is Drude's, unscreened. All electrons are taken to have one mean free path λ, which isn't calculated. Correlations that make electrons heavier are left out."], "caution": "Some of these results are doubtful; see the notes after them.", "values": {"plasma_frequency_eV": 7.24, "rms_fermi_velocity_1e5_m_per_s": 12.1, "resistivity_times_mean_free_path_1e-16_ohm_m2": 11.7, "lowest_plasma_frequency_eV": 7.04, "highest_plasma_frequency_eV": 7.43, "resistivity_times_mean_free_path_along_best_axis_1e-16_ohm_m2": 11.0, "resistivity_times_mean_free_path_along_worst_axis_1e-16_ohm_m2": 12.4}, "structure": {"cell": {"a": 4.596, "b": 6.503, "c": 13.797}, "sites": [["Pt", "2a", 0, 0, 0], ["Au", "4i", 0, 0, 0.3336], ["In", "4h", 0, 0.2579, 0.5], ["In", "8l", 0, 0.246, 0.1636]], "relaxed_in": "r²SCAN", "starting_structure": "a guess, made by putting other elements into another crystal's structure, and relaxing or resizing it with learned potentials"}, "ground_state": {"method": "r²SCAN", "program": "dft", "energy_above_hull_meV_per_atom": 0, "magnetic_order": "none"}, "notes_on_the_results": {"notes": ["The plasma frequency is 7.43 eV along a, 7.25 along c and 7.04 along b, with a root mean square of 7.24. On their own k-mesh, these sums have 0.32 states per eV and atom at the Fermi level.", "The resistivity times λ is 11.0 × 10⁻¹⁶ Ω m² along a, 11.8 along c and 12.4 along b, with a harmonic mean of 11.7.", "A check of the slopes at some points suggests that the interpolation makes the plasma frequency about 3% too low."]}, "run_times": {"this_property": ["r²SCAN single point with band energies (9 atoms, 240 k-points, bands at 66 k-points): 21 s on 4 vCPUs (AMD EPYC).", "r²SCAN single point with band energies, 18 runs (9 atoms, 240 k-points): from 11 s (bands at 159 k-points) to 48 s (bands at 1,398 k-points) on 16 vCPUs (AMD EPYC), summing to 8.8 min.", "BoltzTraP2, band interpolation and Boltzmann transport, 4 runs (9 atoms): from 17 s (7 bands, 66 irreducible k-points) to 24 s (9 bands, 1,178 irreducible k-points) on 4 vCPUs (AMD EPYC), summing to 81 s.", "BoltzTraP2, band interpolation and Boltzmann transport, 2 runs (9 atoms, 9 bands): 43 s (3,306 irreducible k-points) and 6.1 min (9,786 irreducible k-points) on 32 vCPUs (Intel Xeon).", "Together these used 6.1 vCPU-hours."]}}